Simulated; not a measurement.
{"material": "P-3m1 SiTe₂(0001) on R-3c AlF₃(10-11)", "family": "metals on semiconductors and insulators", "design": {"substrate": "AlF3", "film": "SiTe2", "fit": 1}, "method": "One abrupt interface between two stoichiometric slabs in vacuum, at 0 K, with the film strained to the substrate. Indices are on the axes of each space group's standard setting. Each crystal was relaxed beforehand in r²SCAN+rVV10 in VASP. The learned potential PET-MAD ranked its faces and endings, and with D3 chose the arrangement, and but for magnetic metals and some other magnets set the film's thinning and inner displacements and each slab's far face, which DFT holds as they are. r²SCAN+rVV10 in our DFT code (PAW, 480 eV, dipole correction) relaxed up to 6 Å on each side of the interface, and the same atoms of each slab alone, for up to three pairs of endings. The values are those of the pair with the highest work of separation less the cost of its two cuts, which is the potential's less what the bare slabs gain in DFT. Band edges are those of the unstrained bulk crystals in HSE06, plus any spin–orbit shift from r²SCAN in VASP, lined up by the atoms' potentials in each slab's middle, and followed to the interface along any field there.", "check_against_measurements": {"summary": "The barriers were compared with published measurements on 249 pairs, whatever face was measured and with a pair's two barriers related by its measured gap, and were 0.45 eV off for electrons and 0.53 for holes (root mean square), with the largest misses on wide gaps. Their differences between two substrates under one metal beat predicting none, though for electrons only narrowly without the gaps of over 5 eV, but those between two metals on one substrate didn't: they were 0.44 eV off against 0.38, though 70% of those measured at 0.2 eV or more had the right sign. The works were compared with those of 62 pairs, mostly from liquid drops on ceramics or glass and then raised by 28% (the median by which the solid metals' calculated surface energies exceed their liquids' measured surface tensions), and were 0.76 J/m² too high on average, most of all on nitrides, SiC and diamond, and their differences were worse than predicting none (1.04 against 0.54 J/m²). The dipole is unchecked. Where two metals' barriers were calculated to differ by 0.65 eV or more, the measured difference was typically a third of that, so a ranking of metals is the calculation's, and may not hold in real contacts. The 25 electron barriers that were calculated at 0.6 eV or less, with 1.5 eV or more for holes, were 0.5 eV too low on average. About a fifth of the library was added after this comparison: most of its magnets, ordered alloys and semimetals, every crystal of over 24 atoms, and those with Pr, Nd or a noble gas. Eleven electron barriers with those metals, seven of them Cr's, were then 0.77 eV off, or 0.43 without Cr on BN, which was 2.2 eV too low. Three more were stopped unfinished.", "properties": {"electron barrier": {"bar": "missed, with an error in a change of substrate of 0.63 eV, against a bar of 0.40 and 1.31 for predicting no change", "least_change_taken_as_resolved": "0.65 eV"}, "hole barrier": {"bar": "missed, with an error in a change of substrate of 0.80 eV, against a bar of 0.40 and 1.71 for predicting no change", "least_change_taken_as_resolved": "0.8 eV"}}, "failed": {"a barrier's change between two metals on one substrate": "an error of 0.44 eV, against a bar of 0.40 and 0.38 for predicting no change", "work of separation": "an error in a change of 1.04 J/m², against a bar of 0.45 and 0.54 for predicting no change"}}, "known_limit": "Against measurements of liquid metals on crystals with a gap, this method's works of separation did worse than predicting no change. They are those of ideal, clean faces, and can be many times the measured ones, above all on diamond, SiC and nitrides. Our DFT code often warns that a k-mesh, which is shifted off Γ, lacks the crystal's symmetry. For 107 bulk crystals with that warning, the HSE06 gaps were within 0.1 eV of VASP's. Its effect on the slabs is untested.", "warnings": ["Nothing tests how far the two crystals would react in time, or whether this interface could be grown. Other faces, endings or oxygen contents can give very different values."], "caution": "Some of these results are doubtful; see the notes after them.", "substrate": {"formula": "AlF3", "space_group": "R-3c", "lattice_lengths_A": [4.795, 4.795, 12.48], "face": "(10-11)", "cells_in_the_ending": 2, "outer_planes_before_relaxing": "F, F₂ at 0.4 Å, Al₂ at 1.0 Å, F₂ at 1.6 Å", "on_the_relaxed_bare_face": "each element's outermost atom lies at a depth of 0.0 Å for F and 1.5 Å for Al", "hse06_gap_eV": 10.75, "r2scan_rvv10_gap_without_spin_orbit_coupling_eV": 9.22, "spin_orbit_coupling_included": false, "bare_ionisation_energy_eV": 14.04, "bare_electron_affinity_eV": 3.3}, "film": {"formula": "SiTe2", "space_group": "P-3m1", "lattice_lengths_A": [3.786, 3.786, 6.783], "face": "(0001)", "cells_in_the_ending": 1, "outer_planes_before_relaxing": "Te, Si at 1.6 Å", "on_the_relaxed_bare_face": "each element's outermost atom lies at a depth of 0.0 Å for Te and 1.6 Å for Si", "note": "The lattice lengths are the unstrained crystal's, and the bare levels the strained film's.", "bare_work_function_eV": 4.86}, "fit": "7 cells of SiTe₂(0001) on 4 of AlF₃(10-11), with [1-540] along [1-210], in 84.1 Å² and 202 atoms; the film is strained by +1.1% and −4.3% in the plane and +2.0% along its normal", "values": {"electron_barrier_eV": 1.79, "hole_barrier_eV": 8.95, "work_of_separation_J_per_m2": 0.16, "shortest_distance_across_A": 3.2, "interface_dipole_eV": -0.23}, "standard_errors": {}, "definitions": {"electron_barrier_eV": "The substrate's conduction edge less the Fermi level.", "hole_barrier_eV": "The Fermi level less the substrate's valence edge.", "work_of_separation_J_per_m2": "The energy to part the interface into two relaxed slabs, with the film still strained.", "shortest_distance_across_A": "The shortest distance between an atom of the substrate and one of the film.", "interface_dipole_eV": "How far joining raises the film's levels against the substrate's, from where a common vacuum level puts them."}, "search": ["the learned potential PET-MAD, with D3's dispersion, relaxed 32 placings, and has a work of separation of 0.22 J/m² for this one", "AlF₃(10-11) is made neutral by a partly filled outer plane, and ends, before relaxing and in 2 cells of its face, in F, F₂ at 0.4 Å, Al₂ at 1.0 Å, F₂ at 1.6 Å", "SiTe₂ ends, before relaxing and in one cell of its face, in Te, Si at 1.6 Å"], "other_endings": [], "bonding": "shortest distance across 3.20 Å (Te–F, the film's atom first); contacts within 1.17 times their covalent radii and 0.7 Å of both atoms' shortest: none", "structure": {"cell_A": [[-9.59, 0.0, 0.0], [4.795, -8.768, 0.0], [0.0, 0.0, 48.0]], "symbols": "F F F Al Al F F F F F F Al Al F F F F F F Al Al F F F F F F Al Al F F F F F F Al Al F F F F F F Al Al F F F F F F Al Al F F F F F F Al Al F F F F F F Al Al F F F F F F Al Al F F F F F F Al Al F F F F F F Al Al F F F F F F Al Al F F F F F F Al Al F F F F F F Al Al F F F F F F Al Al F F F F F F Al Al F F F F F F Al Al F F F F F F Al Al F F F F F F Al Al F F F Te Si Te Te Si Te Te Si Te Te Si Te Te Si Te Te Si Te Te Si Te Te Si Te Te Si Te Te Si Te Te Si Te Te Si Te Te Si Te Te Si Te", "substrate_atoms": 160, "positions_from_the_learned_potential_A": [[4.54, -8.57, 7.38], [0.14, -3.13, 8.66], [-2.34, -3.41, 7.47], [4.35, -7.99, 8.9], [-1.7, -3.61, 8.95], [-5.97, -4.31, 9.48], [-0.98, -5.08, 9.51], [-4.67, -6.45, 9.48], [-1.74, -2.35, 10.11], [1.38, -4.39, 10.38], [-3.34, -4.29, 9.91], [0.01, -5.33, 11.01], [-4.83, -5.07, 10.64], [-1.38, -6.22, 11.53], [-8.62, -1.73, 11.43], [-5.25, -3.81, 11.83], [-0.52, -3.84, 11.87], [-3.79, -5.88, 11.98], [-1.45, -1.5, 12.38], [-2.43, -6.78, 12.84], [0.03, -2.39, 12.84], [-3.35, -3.3, 13.43], [1.44, -3.3, 13.43], [-1.91, -5.36, 13.83], [0.48, -0.97, 13.83], [-3.35, -7.42, 14.23], [-0.96, -3.03, 14.23], [-4.8, -8.32, 14.82], [-2.4, -3.93, 14.82], [0.96, -4.83, 15.4], [-3.84, -4.83, 15.4], [-2.88, -2.51, 15.8], [-5.28, -6.89, 15.8], [-1.44, -4.57, 16.2], [-6.24, -4.57, 16.2], [-0.0, -5.47, 16.79], [-4.8, -5.47, 16.79], [-0.96, -1.99, 17.37], [-3.35, -6.37, 17.37], [0.48, -4.05, 17.77], [-4.31, -4.05, 17.77], [-0.96, -6.11, 18.17], [-5.75, -6.11, 18.17], [-2.4, -7.01, 18.76], [-0.0, -2.62, 18.76], [-3.84, -7.91, 19.34], [-1.44, -3.52, 19.34], [-0.48, -1.2, 19.74], [-2.88, -5.58, 19.74], [0.96, -3.26, 20.14], [-3.84, -3.26, 20.14], [-4.8, -8.54, 20.73], [-2.4, -4.16, 20.73], [-5.75, -5.06, 21.31], [-0.96, -5.06, 21.31], [-4.31, -7.12, 21.71], [-1.91, -2.74, 21.71], [1.44, -4.78, 22.14], [-3.34, -4.79, 22.14], [-0.0, -5.7, 22.69], [-4.79, -5.7, 22.66], [-1.44, -6.6, 23.37], [0.94, -2.2, 23.22], [-5.31, -4.28, 23.64], [-0.54, -4.28, 23.71], [-3.84, -6.3, 24.11], [-1.44, -1.94, 24.11], [-2.47, -7.3, 24.67], [0.04, -2.82, 24.61], [-3.34, -3.81, 25.21], [1.48, -3.74, 25.1], [-1.9, -5.95, 25.81], [0.58, -1.48, 25.67], [-3.39, -7.96, 26.02], [-0.83, -3.49, 26.09], [2.23, -4.35, 26.58], [-2.24, -4.37, 26.4], [-1.57, -1.03, 26.97], [-2.89, -4.34, 27.9], [-4.64, -8.22, 28.09], [2.14, -4.18, 7.38], [2.53, -7.51, 8.66], [0.05, -7.8, 7.47], [1.95, -3.61, 8.9], [0.7, -8.0, 8.95], [-3.57, -8.7, 9.48], [-3.38, -0.69, 9.51], [-7.07, -2.06, 9.48], [0.66, -6.74, 10.11], [-1.02, -0.01, 10.38], [-0.94, -8.67, 9.91], [-2.39, -0.95, 11.01], [-7.22, -0.69, 10.64], [-3.78, -1.84, 11.53], [-6.23, -6.11, 11.43], [-2.86, -8.2, 11.83], [1.88, -8.23, 11.87], [-6.19, -1.5, 11.98], [0.95, -5.88, 12.38], [-4.83, -2.39, 12.84], [2.43, -6.78, 12.84], [-0.96, -7.68, 13.43], [3.84, -7.68, 13.43], [-4.31, -0.97, 13.83], [2.88, -5.36, 13.83], [-5.75, -3.03, 14.23], [1.44, -7.42, 14.23], [-7.19, -3.93, 14.82], [-0.0, -8.32, 14.82], [-1.44, -0.45, 15.4], [-6.24, -0.45, 15.4], [-0.48, -6.89, 15.8], [-7.68, -2.51, 15.8], [-3.84, -0.19, 16.2], [-8.63, -0.19, 16.2], [-2.4, -1.09, 16.79], [-7.19, -1.09, 16.79], [1.44, -6.37, 17.37], [-5.75, -1.99, 17.37], [2.88, -8.43, 17.77], [-1.91, -8.43, 17.77], [-3.35, -1.72, 18.17], [-8.15, -1.72, 18.17], [-4.8, -2.62, 18.76], [2.4, -7.01, 18.76], [-6.24, -3.52, 19.34], [0.96, -7.91, 19.34], [1.91, -5.58, 19.74], [-5.28, -1.2, 19.74], [3.35, -7.64, 20.14], [-1.44, -7.64, 20.14], [-7.19, -4.16, 20.73], [-0.0, -8.54, 20.73], [-8.15, -0.68, 21.31], [-3.35, -0.68, 21.31], [-6.71, -2.74, 21.71], [0.48, -7.12, 21.71], [-0.96, -0.4, 22.14], [-5.74, -0.41, 22.14], [-2.4, -1.3, 22.69], [-7.19, -1.31, 22.66], [-3.85, -2.2, 23.34], [3.35, -6.58, 23.26], [-2.91, -8.67, 23.65], [1.9, -8.65, 23.75], [-6.25, -1.93, 24.11], [0.96, -6.32, 24.11], [-4.86, -2.91, 24.65], [2.44, -7.17, 24.66], [-0.98, -8.2, 25.28], [3.87, -8.05, 25.25], [-4.28, -1.57, 25.76], [2.94, -5.8, 25.71], [-5.72, -3.6, 26.04], [1.5, -7.82, 26.11], [-0.16, -0.14, 26.6], [-4.64, -0.04, 26.43], [0.99, -5.35, 27.18], [-5.23, -0.12, 27.95], [-7.42, -3.14, 27.74], [-5.7, -6.4, 40.62], [1.81, -6.82, 38.98], [3.15, -8.5, 37.34], [-5.78, -6.43, 33.98], [1.73, -6.83, 32.33], [3.04, -8.53, 30.7], [-2.96, -3.89, 40.62], [-5.04, -4.32, 38.98], [-3.7, -6.0, 37.34], [-3.06, -3.91, 33.98], [-5.12, -4.34, 32.3], [-3.77, -6.03, 30.69], [-2.28, -7.65, 40.62], [-4.36, -8.07, 38.98], [-7.81, -0.99, 37.34], [-2.37, -7.68, 33.96], [-4.44, -8.09, 32.29], [-7.87, -1.01, 30.66], [-0.22, -1.38, 40.62], [-2.3, -1.81, 38.98], [-0.96, -3.49, 37.34], [-0.32, -1.4, 33.96], [-2.4, -1.81, 32.31], [-1.03, -3.5, 30.69], [0.46, -5.14, 40.62], [-1.62, -5.57, 38.98], [-0.27, -7.25, 37.34], [0.38, -5.14, 33.98], [-1.7, -5.57, 32.32], [-0.34, -7.23, 30.72], [-3.65, -0.13, 40.62], [-5.73, -0.56, 38.98], [-4.38, -2.24, 37.34], [-3.76, -0.16, 33.98], [-5.82, -0.57, 32.29], [-4.46, -2.27, 30.67], [-6.39, -2.64, 40.62], [1.12, -3.06, 38.98], [2.47, -4.75, 37.34], [-6.48, -2.66, 33.96], [1.04, -3.06, 32.29], [2.39, -4.79, 30.7]], "relaxed_positions_A": [[4.54, -8.57, 7.38], [0.14, -3.13, 8.66], [-2.34, -3.41, 7.47], [4.35, -7.99, 8.9], [-1.7, -3.61, 8.95], [-5.97, -4.31, 9.48], [-0.98, -5.08, 9.51], [-4.67, -6.45, 9.48], [-1.74, -2.35, 10.11], [1.38, -4.39, 10.38], [-3.34, -4.29, 9.91], [0.01, -5.33, 11.01], [-4.83, -5.07, 10.64], [-1.38, -6.22, 11.53], [-8.62, -1.73, 11.43], [-5.25, -3.81, 11.83], [-0.52, -3.84, 11.87], [-3.79, -5.88, 11.98], [-1.45, -1.5, 12.38], [-2.43, -6.78, 12.84], [0.03, -2.39, 12.84], [-3.35, -3.3, 13.43], [1.44, -3.3, 13.43], [-1.91, -5.36, 13.83], [0.48, -0.97, 13.83], [-3.35, -7.42, 14.23], [-0.96, -3.03, 14.23], [-4.8, -8.32, 14.82], [-2.4, -3.93, 14.82], [0.96, -4.83, 15.4], [-3.84, -4.83, 15.4], [-2.88, -2.51, 15.8], [-5.28, -6.89, 15.8], [-1.44, -4.57, 16.2], [-6.24, -4.57, 16.2], [0.0, -5.47, 16.79], [-4.8, -5.47, 16.79], [-0.96, -1.99, 17.37], [-3.35, -6.37, 17.37], [0.48, -4.05, 17.77], [-4.31, -4.05, 17.77], [-0.96, -6.11, 18.17], [-5.75, -6.11, 18.17], [-2.4, -7.01, 18.76], [0.0, -2.62, 18.76], [-3.84, -7.91, 19.34], [-1.44, -3.52, 19.34], [-0.48, -1.2, 19.74], [-2.88, -5.58, 19.74], [0.96, -3.26, 20.14], [-3.84, -3.26, 20.14], [-4.8, -8.54, 20.73], [-2.4, -4.16, 20.73], [-5.75, -5.06, 21.31], [-0.96, -5.06, 21.31], [-4.31, -7.12, 21.71], [-1.91, -2.74, 21.71], [1.43, -4.79, 22.12], [-3.34, -4.81, 22.11], [-0.0, -5.7, 22.72], [-4.79, -5.7, 22.69], [-1.43, -6.59, 23.38], [0.93, -2.19, 23.22], [-5.29, -4.27, 23.64], [-0.52, -4.27, 23.68], [-3.83, -6.32, 24.1], [-1.43, -1.95, 24.09], [-2.46, -7.3, 24.71], [0.05, -2.83, 24.63], [-3.33, -3.79, 25.24], [1.5, -3.76, 25.06], [-1.96, -5.92, 25.82], [0.59, -1.48, 25.66], [-3.37, -8.01, 26.02], [-0.83, -3.52, 26.06], [2.19, -4.38, 26.58], [-2.26, -4.35, 26.47], [-1.57, -1.09, 26.88], [-2.97, -4.27, 27.92], [-4.85, -8.02, 27.98], [2.14, -4.18, 7.38], [2.53, -7.51, 8.66], [0.05, -7.8, 7.47], [1.95, -3.61, 8.9], [0.7, -8.0, 8.95], [-3.57, -8.7, 9.48], [-3.38, -0.69, 9.51], [-7.07, -2.06, 9.48], [0.66, -6.74, 10.11], [-1.02, -0.01, 10.38], [-0.94, -8.67, 9.91], [-2.39, -0.95, 11.01], [-7.22, -0.69, 10.64], [-3.78, -1.84, 11.53], [-6.23, -6.11, 11.43], [-2.86, -8.2, 11.83], [1.88, -8.23, 11.87], [-6.19, -1.5, 11.98], [0.95, -5.88, 12.38], [-4.83, -2.39, 12.84], [2.43, -6.78, 12.84], [-0.96, -7.68, 13.43], [3.84, -7.68, 13.43], [-4.31, -0.97, 13.83], [2.88, -5.36, 13.83], [-5.75, -3.03, 14.23], [1.44, -7.42, 14.23], [-7.19, -3.93, 14.82], [0.0, -8.32, 14.82], [-1.44, -0.45, 15.4], [-6.24, -0.45, 15.4], [-0.48, -6.89, 15.8], [-7.68, -2.51, 15.8], [-3.84, -0.19, 16.2], [-8.63, -0.19, 16.2], [-2.4, -1.09, 16.79], [-7.19, -1.09, 16.79], [1.44, -6.37, 17.37], [-5.75, -1.99, 17.37], [2.88, -8.43, 17.77], [-1.91, -8.43, 17.77], [-3.35, -1.72, 18.17], [-8.15, -1.72, 18.17], [-4.8, -2.62, 18.76], [2.4, -7.01, 18.76], [-6.24, -3.52, 19.34], [0.96, -7.91, 19.34], [1.91, -5.58, 19.74], [-5.28, -1.2, 19.74], [3.35, -7.64, 20.14], [-1.44, -7.64, 20.14], [-7.19, -4.16, 20.73], [0.0, -8.54, 20.73], [-8.15, -0.68, 21.31], [-3.35, -0.68, 21.31], [-6.71, -2.74, 21.71], [0.48, -7.12, 21.71], [-0.96, -0.4, 22.11], [-5.74, -0.42, 22.11], [-2.4, -1.3, 22.72], [-7.19, -1.32, 22.69], [-3.84, -2.2, 23.35], [3.35, -6.57, 23.26], [-2.87, -8.66, 23.64], [1.91, -8.64, 23.72], [-6.24, -1.94, 24.09], [0.97, -6.33, 24.1], [-4.84, -2.91, 24.69], [2.45, -7.18, 24.69], [-0.94, -8.16, 25.29], [3.89, -8.07, 25.19], [-4.31, -1.54, 25.77], [2.96, -5.82, 25.71], [-5.74, -3.61, 26.04], [1.52, -7.86, 26.1], [-0.18, -0.14, 26.6], [-4.65, -0.02, 26.49], [0.92, -5.4, 27.04], [-5.32, -0.1, 27.95], [-7.55, -3.11, 27.64], [-5.67, -6.42, 40.82], [1.84, -6.84, 39.18], [3.19, -8.53, 37.53], [-5.79, -6.39, 33.93], [1.72, -6.84, 32.34], [3.04, -8.54, 30.7], [-2.93, -3.91, 40.82], [-5.01, -4.34, 39.18], [-3.66, -6.02, 37.53], [-3.06, -3.87, 33.93], [-5.12, -4.34, 32.3], [-3.77, -6.05, 30.69], [-2.24, -7.67, 40.82], [-4.33, -8.1, 39.18], [-7.77, -1.01, 37.53], [-2.38, -7.64, 33.93], [-4.44, -8.09, 32.29], [-7.89, -1.02, 30.67], [-0.19, -1.41, 40.82], [-2.27, -1.83, 39.18], [-0.92, -3.52, 37.53], [-0.31, -1.38, 33.91], [-2.4, -1.82, 32.3], [-1.04, -3.53, 30.68], [0.5, -5.17, 40.82], [-1.59, -5.59, 39.18], [-0.24, -7.27, 37.53], [0.37, -5.11, 33.93], [-1.7, -5.58, 32.32], [-0.35, -7.25, 30.71], [-3.61, -0.15, 40.82], [-5.7, -0.58, 39.18], [-4.35, -2.26, 37.53], [-3.76, -0.13, 33.94], [-5.82, -0.57, 32.29], [-4.47, -2.28, 30.67], [-6.35, -2.66, 40.82], [1.15, -3.09, 39.18], [2.5, -4.77, 37.53], [-6.48, -2.63, 33.91], [1.04, -3.07, 32.28], [2.4, -4.82, 30.68]], "largest_force_eV_per_A": 0.072}, "notes_on_the_results": {"warnings": ["AlF₃'s bare levels, and so the dipole, are those of its partly filled plane, and may be far from a real surface's. So may the line-up, where the crystals hardly bond.", "The joined cell has rearranged, moving an atom of F in AlF₃ by 1.5 Å, and another search could end elsewhere.", "Alone, the slab of AlF₃ has rearranged, moving an atom of F by 1.6 Å, much as in the joined cell. Its bare levels are that slab's, and the work is measured against it."]}, "run_times": ["structure search with the learned potential PET-MAD and D3 (202 atoms): 822 s on 16 vCPUs (Intel Xeon).", "r²SCAN+rVV10 potentials and edges of a bulk crystal in our DFT code (8 atoms): 9 s on 16 vCPUs (AMD EPYC).", "HSE06 band edges of a bulk crystal in our DFT code (8 atoms): 10 s on 16 vCPUs (Intel Xeon).", "r²SCAN+rVV10 relaxation of a slab in our DFT code, 3 runs (42 to 202 atoms): 47 to 738 s each on 16 vCPUs (Intel Xeon).", "r²SCAN+rVV10 single point of a slab in our DFT code, 3 runs (42 to 202 atoms): 45 to 530 s each on 16 vCPUs (AMD EPYC, Intel Xeon)."]}